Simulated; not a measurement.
{"reaction": "Ir(MeCp)(cod) + OH → Ir(cyclo[CH2CH2CHCHCH2CHCHCH])(MeCp) + H2O", "what": "Abstraction in the gas: OH takes H from C.", "abbreviations": {"MeCp": "methylcyclopentadienyl, C6H7", "cod": "1,5-cyclooctadiene, C8H12"}, "about": "One reaction of two uncharged molecules in the gas. The first is a precursor for atomic layer or chemical vapour deposition, a fragment of one or the product of its earlier exchanges, and the other a co-reactant, etchant, by-product or radical that it may meet. Such reactions run where doses overlap, and are only analogues of those on a surface. The reaction was listed by rule, so the same pair may react faster in another way, and its molecules may never have been made. Each is taken as a monomer, though some, such as BH3 and many of Al's, dimerise. Formulas show which atoms are joined, and no multiple bonds.", "method": {"program": "PySCF 2.15.1, in Gaussian basis sets with density fitting. Elements beyond Kr have scalar-relativistic core potentials, and lighter ones no relativity.", "search": "The learned potential OrbMol-v2 searched each molecule's shapes, conformers and spins. It sought the path from random guesses with the bonds half made, and by drawing the free molecules together, and followed each saddle down on both sides. Isomers of one complex are taken to interconvert freely.", "structures": "The lowest few forms of each molecule and the lowest path's saddles were relaxed in ωB97X-D3(BJ), in def2-TZVP with def2-SVP on C and H. So were that path's intermediates, and the reactants' complex and the deepest one where the potential binds them by over 34 kJ/mol, in one whole spin. That functional also gave the harmonic vibrations (by finite differences), the dipoles, the Mayer bond orders and the Hirshfeld charges, whose free atoms are spherical, spin-restricted Hartree–Fock ones.", "energies": "Single points on those structures in def2-TZVPD, with no counterpoise correction. ωB97M-V is the main method, and each molecule has the spin that is lowest in it. Open shells are unrestricted, and so is a singlet saddle, pair's complex or molecule with a partly filled d shell, where ωB97X-D3(BJ) finds that lower. Those states were tested for stability only in that functional, from which the others start. The d⁰ molecules of Cr, Ru and Os were tested too, unless a doubt says otherwise, but are taken as open shells only where all four functionals prefer that by 8 kJ/mol or more, since exact exchange favours it. Other singlet molecules are restricted and untested. r²SCAN has no exact exchange, and usually puts barriers too low. Spin–orbit coupling is left out, but for the levels of free O, OH and halogen atoms, which are from separate first-order PBE0 runs in our DFT code.", "thermal_terms": "Ideal gases at 1 bar, of rigid rotors with unscaled harmonic vibrations, each in one conformer. The entropy of modes under about 100 cm⁻¹ is damped by Grimme's formula. All the methods share these terms.", "rates": "Transition-state theory from the free reactants over each saddle, with Eckart's tunnelling. That is in series with their meeting, as hard spheres 5 Å across, and with the products' parting, by detailed balance with such a meeting (or for a single product, with its falling apart at kT/h). They're forward rates, in the limit of high pressure, with any complex in a steady state. An error of 10 kJ/mol changes one eightfold at 300 °C. The shared entropies' error can be tenfold too, and isn't in the spread."}, "known_errors": ["Against measurements on small molecules, ωB97M-V missed three of our five marks. Its reaction enthalpies are off by 7 kJ/mol on average (8%) in 27 cases with no transition metal, which passed, and by 20 (24%) in 14 with one, which missed. Its 16 rates of abstraction are off threefold on average, which passed. Its 12 other rates are off twentyfold, and their changes between like cases by 106%, which missed. The worst are its only two of transition metals: Ti(NMe2)4 with NH3 is ten million times too slow, for no known reason, and Fe(CO)4 with H2, which changes spin, 20,000 times too fast. Its 20 activation energies are off by 7 kJ/mol (42%), which missed. In that order CCSD(T), which lacks that Ti case, is off by 6%, 16%, elevenfold, eightfold and 21%. Four more cases have no calculated rate. Nearly all the rates are of silanes and germanes, and none is of Mo, W, Ru, Rh or Ir, nor of an exchange between centres, a silylation, an addition to an oxo or a transfer of O.", "In 47 random cases with a rate, most of them small, a separate search from other random starts gave one over ten times higher in 1 (2%), by 300,000 times, and over ten times lower in 2.", "DFT refines only the potential's lowest saddle for a stage, unless that fails. "], "molecules": {"Ir(MeCp)(cod)": {"spin": "singlet", "reacting_bonds": ["C–H 1.11 Å, order 0.93"], "charges_e": ["Ir +0.19", "C -0.08"], "dipole_D": 1.23, "symmetry_number": 1}, "OH": {"spin": "doublet", "dipole_D": 1.75, "symmetry_number": 1}, "Ir(cyclo[CH2CH2CHCHCH2CHCHCH])(MeCp)": {"spin": "doublet", "charges_e": ["Ir +0.19"], "dipole_D": 1.47, "symmetry_number": 1}, "H2O": {"spin": "singlet", "reacting_bonds": ["O–H 0.96 Å, order 1.00"], "dipole_D": 2.05, "symmetry_number": 2}}, "reaction_enthalpy_at_298_K_kJ_mol": {"ωB97M-V": -105.3, "PW6B95-D3(BJ)": -111.3, "PBE0-D3(BJ)": -110.1, "r²SCAN-D4": -118.1, "range": "12.8 kJ/mol, 12% of their mean size", "signs": "agree"}, "of_which_zero_point_kJ_mol": -4.9, "reaction_entropy_at_298_K_J_mol_K": 16.9, "ωB97M-V_reaction_free_energy_at_1_bar_kJ_mol": {"100 °C": -111.6, "200 °C": -113.4, "300 °C": -115.3, "400 °C": -117.3}, "paths": [{"whole_spin": "doublet", "tries": 224, "path": "The lowest found. A lower one may exist.", "stages": [{"imaginary_mode_cm-1": "645i", "enthalpy_over_the_free_reactants_at_298_K_kJ_mol": {"ωB97M-V": -21.8, "PW6B95-D3(BJ)": -31.4, "PBE0-D3(BJ)": -35.0, "r²SCAN-D4": -48.2, "range": "26.4 kJ/mol, 77% of their mean size", "signs": "agree"}, "of_which_zero_point_kJ_mol": -0.8, "entropy_at_298_K_J_mol_K": -148.1, "parting": ["C–H 1.18 Å, order 0.74"], "forming": ["O–H 1.43 Å, order 0.28"], "charge_on_the_first_reactants_atoms_e": 0.14, "spin_on_them": 0.31, "structure_Å": "Ir 0.00 0.00 0.00; C 0.83 -3.16 0.84; H 1.58 -3.20 0.04; H -0.11 -3.59 0.45; H 1.16 -3.80 1.67; C 0.62 -1.75 1.31; C -0.61 -1.20 1.81; H -1.55 -1.74 1.89; C -0.38 0.15 2.21; H -1.12 0.82 2.65; C 0.99 0.46 1.90; H 1.49 1.40 2.10; C 1.62 -0.73 1.39; H 2.67 -0.85 1.14; C 0.81 1.40 -1.35; H 1.77 1.79 -1.00; C -0.36 1.94 -0.71; H -0.18 2.69 0.07; C -1.71 2.10 -1.39; H -1.69 2.94 -2.11; H -2.44 2.38 -0.61; C -2.16 0.80 -2.06; H -1.89 0.78 -3.13; H -3.26 0.72 -2.04; C -1.56 -0.42 -1.36; H -2.30 -1.10 -0.91; C -0.33 -1.05 -1.79; H -0.27 -2.14 -1.65; C 0.53 -0.54 -2.91; H 1.57 -1.07 -2.74; H 0.23 -0.89 -3.91; C 0.81 0.96 -2.82; H 0.07 1.53 -3.39; H 1.78 1.19 -3.27; O 2.71 -1.40 -1.94; H 2.30 -0.97 -1.16"}], "lowest_complexes_found": [{"what": "the reactants' complex", "enthalpy_over_the_free_reactants_at_298_K_kJ_mol": {"ωB97M-V": -56.8, "PW6B95-D3(BJ)": -63.2, "PBE0-D3(BJ)": -62.8, "r²SCAN-D4": -92.8, "range": "36.0 kJ/mol, 52% of their mean size", "signs": "agree"}, "entropy_at_298_K_J_mol_K": -138.5, "parting": ["C–H 1.10 Å, order 0.94"], "forming": ["O–H 2.99 Å, order 0.00"], "other_bonds_between_the_two": ["Ir–O 2.11 Å, order 0.72"], "charge_on_the_first_reactants_atoms_e": 0.29, "spin_on_them": 0.85}]}], "rates": {"°C": [100, 200, 300, 400], "log10_rate_constant_cm3_per_molecule_and_s": {"ωB97M-V": [-11.1, -11.6, -11.9, -12.1], "PW6B95-D3(BJ)": [-9.9, -10.6, -11.0, -11.4], "PBE0-D3(BJ)": [-9.6, -10.2, -10.7, -11.1], "r²SCAN-D4": [-9.3, -9.3, -9.7, -10.1], "range": [1.8, 2.3, 2.2, 2.0]}, "ωB97M-V_log10_chance_per_collision": [-1.9, -2.4, -2.7, -3.0], "ωB97M-V_limited_at_300_°C_by": "a saddle", "ωB97M-V_tunnelling_factor_at_the_highest_saddle": [1.0, 1.0, 1.0, 1.0]}, "doubts": ["Some of these results are doubtful; see the notes after them."], "notes_on_the_results": {"doubts": ["Its highest saddle lies below the free reactants in electronic energy, where transition-state theory overstates the rate. No barrier was sought on the way into the complex before it."]}, "run_times": ["search over shapes, conformers and spins, with the learned potential OrbMol-v2, 2 runs (33 to 34 atoms): 147 to 148 s each on 16 vCPUs (Intel Xeon).", "ωB97X-D3(BJ) relaxations and vibrations, and single points in four functionals, in PySCF, 2 runs (33 to 34 atoms): 7,459 to 7,891 s each on 16 vCPUs (Intel Xeon).", "search over shapes, conformers and spins, with the learned potential OrbMol-v2, 2 runs (2 to 3 atoms): 9 to 13 s each on 4 vCPUs (Intel Xeon).", "ωB97X-D3(BJ) relaxations and vibrations, and single points in four functionals, in PySCF, 2 runs (2 to 3 atoms): 7 to 18 s each on 4 vCPUs (AMD EPYC).", "search for a reaction's path, with the learned potential OrbMol-v2, 2 runs (36 atoms): 1,382 to 2,185 s each on 16 vCPUs (AMD EPYC).", "ωB97X-D3(BJ) saddle search and vibrations, and single points in four functionals, in PySCF (36 atoms): 11,071 s on 16 vCPUs (Intel Xeon).", "ωB97X-D3(BJ) relaxation of a complex, its vibrations, and single points in four functionals, in PySCF (36 atoms): 15,448 s on 16 vCPUs (Intel Xeon)."]}